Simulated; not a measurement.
{"series": "On Fe(110) with an adatom, one Fe atom takes 2 Cl and then one NH₃ after another", "what_changes": "their number", "about": "These values are gathered from the members' own records, and the series may have further members that aren't given here. A pair of members is compared in the methods that have both. The methods disagree on it if two put it in opposite orders, each by more than any stated margin, and it's otherwise too close to tell if one is within that margin. Signs are counted likewise. A percentage is null where the mean size is within the margin. Agreement between methods doesn't show that they're right.", "quantities": [{"quantity": "the energy of the whole removal from this site, in eV", "methods_and_checks": ["A model of a step in thermal atomic layer etching. Materials and reagents are varied systematically, so this pair needn't be a known or workable etch. Each value is the energy of its equation's right side less the left, so a large positive one is a very unfavourable step. What isn't in square brackets is a gas. Each gas is the one written molecule, though some would condense or form dimers, as those of Al and Ga do strongly. Plane-wave PAW DFT, with no zero-point terms. Learned potentials proposed the structures, r²SCAN+rVV10 converged them, and any other method is a single point on those. RPBE has no dispersion term, so can put a state that dispersion binds, as it does a large adsorbed molecule, far too high. This sort of step hasn't been checked against measurements on surfaces."], "members": [{"member": "1", "note": "[surface] + 2 HCl + NH₃ → [flat surface] + FeCl₂(NH₃) + H₂.", "r²SCAN+rVV10": -1.31, "rev-vdW-DF2": -0.99, "RPBE": -1.15}, {"member": "2", "note": "[surface] + 2 HCl + 2 NH₃ → [flat surface] + FeCl₂(NH₃)₂ + H₂.", "r²SCAN+rVV10": -2.18, "rev-vdW-DF2": -1.75, "RPBE": -1.69}], "agreement": {"margin": 0.03, "all methods but RPBE": {"on_each_member's_sign": {"agree": 2, "disagree": 0}, "on_each_pair's_order": {"agree": 1, "disagree": 0}}, "all methods": {"on_each_member's_sign": {"agree": 2, "disagree": 0}, "on_each_pair's_order": {"agree": 1, "disagree": 0}}, "rev-vdW-DF2 against r²SCAN+rVV10": {"on_each_member's_sign": {"agree": 2, "disagree": 0}, "on_each_pair's_order": {"agree": 1, "disagree": 0}, "mean_difference": 0.375, "mean_absolute_difference_as_percent_of_the_mean_size": 21.5, "mean_absolute_difference_in_changes_between_members_as_percent_of_their_mean_size": 12.6}, "RPBE against r²SCAN+rVV10": {"on_each_member's_sign": {"agree": 2, "disagree": 0}, "on_each_pair's_order": {"agree": 1, "disagree": 0}, "mean_difference": 0.325, "mean_absolute_difference_as_percent_of_the_mean_size": 18.6, "mean_absolute_difference_in_changes_between_members_as_percent_of_their_mean_size": 37.9}}}, {"quantity": "the energy of the whole removal from the bulk crystal, in eV", "methods_and_checks": ["A model of a step in thermal atomic layer etching. Materials and reagents are varied systematically, so this pair needn't be a known or workable etch. Each value is the energy of its equation's right side less the left, so a large positive one is a very unfavourable step. What isn't in square brackets is a gas. Each gas is the one written molecule, though some would condense or form dimers, as those of Al and Ga do strongly. Plane-wave PAW DFT, with no zero-point terms. Learned potentials proposed the structures, r²SCAN+rVV10 converged them, and any other method is a single point on those. RPBE has no dispersion term, so can put a state that dispersion binds, as it does a large adsorbed molecule, far too high. This sort of step hasn't been checked against measurements on surfaces."], "members": [{"member": "1", "note": "[Fe's share of the crystal] + 2 HCl + NH₃ → FeCl₂(NH₃) + H₂.", "r²SCAN+rVV10": -0.72, "rev-vdW-DF2": -0.16, "RPBE": -0.47}, {"member": "2", "note": "[Fe's share of the crystal] + 2 HCl + 2 NH₃ → FeCl₂(NH₃)₂ + H₂.", "r²SCAN+rVV10": -1.59, "rev-vdW-DF2": -0.91, "RPBE": -1.0}], "agreement": {"margin": 0.03, "all methods but RPBE": {"on_each_member's_sign": {"agree": 2, "disagree": 0}, "on_each_pair's_order": {"agree": 1, "disagree": 0}}, "all methods": {"on_each_member's_sign": {"agree": 2, "disagree": 0}, "on_each_pair's_order": {"agree": 1, "disagree": 0}}, "rev-vdW-DF2 against r²SCAN+rVV10": {"on_each_member's_sign": {"agree": 2, "disagree": 0}, "on_each_pair's_order": {"agree": 1, "disagree": 0}, "mean_difference": 0.62, "mean_absolute_difference_as_percent_of_the_mean_size": 53.7, "mean_absolute_difference_in_changes_between_members_as_percent_of_their_mean_size": 13.8}, "RPBE against r²SCAN+rVV10": {"on_each_member's_sign": {"agree": 2, "disagree": 0}, "on_each_pair's_order": {"agree": 1, "disagree": 0}, "mean_difference": 0.42, "mean_absolute_difference_as_percent_of_the_mean_size": 36.4, "mean_absolute_difference_in_changes_between_members_as_percent_of_their_mean_size": 39.1}}}]}